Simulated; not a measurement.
{"formula": "BaPt2S4", "space_group": "P2_1/m", "property": "orbital make-up of the electronic states", "method": {"name": "r²SCAN, with Löwdin's projections of the states", "program": "our DFT code", "known_error": "In our tests on 61 crystals, our DFT code and VASP agreed within 0.05 eV on a centre and 1 point on a share nine times in ten, but another choice of orbitals often changes a share by 10 to 60% of itself, and typically moves a centre by 0.1 eV, or by 0.3 for an early metal's d and 0.7 for a metal's p."}, "notes": ["Our DFT code projects the states on free atoms' orbitals, made orthogonal by Löwdin's method, and our own script averages over energy, so counts and shares are approximate.", "A shell's centre is the mean energy of the middle 80% of its filled states, over all its element's atoms, and its marks are the means around their 10% and 90% points. Its count includes its share of the bonds, so a formally empty shell has one too.", "Energies are from the valence-band top, and states are counted down to −12 eV, or −17 for Ba 5p and S 3p. A shell may have gaps between its marks, so its centre is a mean and needn't be a level. Weight in a distant band can pull a mark far out, and the centre too.", "The shares of the highest filled and the lowest empty state are means over any states that are degenerate with them. Those within 0.3 eV can differ, since a flatter band nearby can outweigh that state.", "The rest of the states lies in shells that aren't named, such as most elements' outer s, or in no orbital, as between the atoms. Most metals' empty p shells aren't projected on, so their neighbours' counts and shares take in part of that weight.", "The empty d shell of Ba is projected on for the shares, and not for the counts.", "The d shell of Ba is wide enough to take in part of the neighbours' states, so its weight in the filled states can be too high.", "These states are calculated without spin–orbit coupling, which would split Ba 5p and Pt 5d.", "The remaining notes are on the crystal's structure and ground state.", "The gap in r²SCAN is typically 20 to 30% too narrow, by our tests."], "values": {"filled_shells": {"Ba 5p": {"electrons_per_atom": 6.0, "centre_eV": -12.77, "lower_mark_eV": -13.3, "upper_mark_eV": -12.5}, "Pt 5d": {"electrons_per_atom": 8.7, "centre_eV": -2.69, "lower_mark_eV": -5.8, "upper_mark_eV": -0.8}, "S 3p": {"electrons_per_atom": 4.6, "centre_eV": -3.53, "lower_mark_eV": -6.7, "upper_mark_eV": -0.6}}, "shares_within_0.3_eV_of_the_valence_band_top_percent": {"S 3p": 57, "Pt 5d": 36, "Ba 5d": 2, "the rest": 5}, "shares_within_0.3_eV_of_the_conduction_band_bottom_percent": {"S 3p": 40, "Pt 5d": 29, "Ba 5d": 8, "the rest": 23}, "shares_of_the_highest_filled_state_percent": {"S 3p": 63, "Pt 5d": 31, "Ba 5d": 1, "the rest": 4}, "shares_of_the_lowest_empty_state_percent": {"S 3p": 44, "Pt 5d": 29, "Ba 5d": 5, "the rest": 22}}, "structure": {"cell": {"a": 6.868, "b": 6.919, "c": 7.087, "beta": 109.72}, "sites": [["Ba", "2e", 0.2799, 0.25, 0.4939], ["Pt", "2a", 0, 0, 0], ["Pt", "2e", 0.5094, 0.25, 0.005], ["S", "2e", 0.0162, 0.25, 0.7861], ["S", "2e", 0.7877, 0.25, 0.5028], ["S", "4f", 0.3605, 0.0037, 0.1334]], "relaxed_in": "r²SCAN", "starting_structure": "a guess, made by putting other elements into another crystal's structure, and relaxing or resizing it with learned potentials"}, "ground_state": {"method": "r²SCAN", "program": "our DFT code", "energy_above_hull_meV_per_atom": 0, "magnetic_order": "none"}, "notes_on_the_results": {"notes": ["The highest energy at which Ba 5p holds most of the states is −12.41 eV, and the next band begins 0.70 eV above that."]}, "run_times": {"this_property": ["Our DFT code, r²SCAN single point with density of states, 2 runs (14 atoms, 4×4×4 k-mesh, 648-point k-mesh for the density of states): 35 to 42 s each on 16 vCPUs (AMD EPYC).", "Of these, the runs added for the analysis of the shells (methods run: r²SCAN) used 9.3 vCPU-minutes.", "Of these, the runs added for the analysis of the band edges (methods run: r²SCAN) used 11 vCPU-minutes.", "A calculation may also rest on runs that weren't added for it."]}}